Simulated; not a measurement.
{"material": "Fm-3m Th(110) on P4/nmm LaCuOSe(100)", "family": "metals on semiconductors and insulators", "design": {"substrate": "LaCuOSe", "film": "Th", "fit": 1}, "method": "One abrupt interface between two stoichiometric slabs in vacuum, at 0 K, with the film strained to the substrate. Indices are on the axes of each space group's standard setting. Each crystal was relaxed beforehand in r²SCAN+rVV10 in VASP. The learned potential PET-MAD ranked its faces and endings, and with D3 chose the arrangement, and but for magnetic metals and some other magnets set the film's thinning and inner displacements and each slab's far face, which DFT holds as they are. r²SCAN+rVV10 in our DFT code (PAW, 480 eV, dipole correction) relaxed up to 6 Å on each side of the interface, and the same atoms of each slab alone, for up to three pairs of endings. The values are those of the pair with the highest work of separation less the cost of its two cuts, which is the potential's less what the bare slabs gain in DFT. Band edges are those of the unstrained bulk crystals in HSE06, plus any spin–orbit shift from r²SCAN in VASP, lined up by the atoms' potentials in each slab's middle, and followed to the interface along any field there.", "check_against_measurements": {"summary": "The barriers were compared with published measurements on 249 pairs, whatever face was measured and with a pair's two barriers related by its measured gap, and were 0.45 eV off for electrons and 0.53 for holes (root mean square), with the largest misses on wide gaps. Their differences between two substrates under one metal beat predicting none, though for electrons only narrowly without the gaps of over 5 eV, but those between two metals on one substrate didn't: they were 0.44 eV off against 0.38, though 70% of those measured at 0.2 eV or more had the right sign. The works were compared with those of 62 pairs, mostly from liquid drops on ceramics or glass and then raised by 28% (the median by which the solid metals' calculated surface energies exceed their liquids' measured surface tensions), and were 0.76 J/m² too high on average, most of all on nitrides, SiC and diamond, and their differences were worse than predicting none (1.04 against 0.54 J/m²). The dipole is unchecked. Where two metals' barriers were calculated to differ by 0.65 eV or more, the measured difference was typically a third of that, so a ranking of metals is the calculation's, and may not hold in real contacts. The 25 electron barriers that were calculated at 0.6 eV or less, with 1.5 eV or more for holes, were 0.5 eV too low on average. About a fifth of the library was added after this comparison: most of its magnets, ordered alloys and semimetals, every crystal of over 24 atoms, and those with Pr, Nd or a noble gas. Eleven electron barriers with those metals, seven of them Cr's, were then 0.77 eV off, or 0.43 without Cr on BN, which was 2.2 eV too low. Three more were stopped unfinished.", "properties": {"electron barrier": {"bar": "missed, with an error in a change of substrate of 0.63 eV, against a bar of 0.40 and 1.31 for predicting no change", "least_change_taken_as_resolved": "0.65 eV"}, "hole barrier": {"bar": "missed, with an error in a change of substrate of 0.80 eV, against a bar of 0.40 and 1.71 for predicting no change", "least_change_taken_as_resolved": "0.8 eV"}}, "failed": {"a barrier's change between two metals on one substrate": "an error of 0.44 eV, against a bar of 0.40 and 0.38 for predicting no change", "work of separation": "an error in a change of 1.04 J/m², against a bar of 0.45 and 0.54 for predicting no change"}}, "known_limit": "Against measurements of liquid metals on crystals with a gap, this method's works of separation did worse than predicting no change. They are those of ideal, clean faces, and can be many times the measured ones, above all on diamond, SiC and nitrides.", "warnings": ["Nothing tests how far the two crystals would react in time, or whether this interface could be grown. Other faces, endings or oxygen contents can give very different values."], "caution": "Some of these results are doubtful; see the notes after them.", "substrate": {"formula": "LaCuOSe", "space_group": "P4/nmm", "lattice_lengths_A": [4.043, 4.043, 8.748], "face": "(100)", "cells_in_the_ending": 1, "outer_planes_before_relaxing": "LaCuOSe, LaCuOSe at 2.0 Å", "on_the_relaxed_bare_face": "each element's outermost atom lies at a depth of 0.0 Å for Se, 0.0 Å for O, 0.2 Å for La and 0.7 Å for Cu", "hse06_gap_eV": 2.62, "r2scan_rvv10_gap_without_spin_orbit_coupling_eV": 1.82, "spin_orbit_coupling_included": true, "bare_ionisation_energy_eV": 4.31, "bare_electron_affinity_eV": 1.68}, "film": {"formula": "Th", "space_group": "Fm-3m", "lattice_lengths_A": [5.022, 5.022, 5.022], "face": "(110)", "cells_in_the_ending": 1, "outer_planes_before_relaxing": "Th, Th at 1.8 Å", "note": "The lattice lengths are the unstrained crystal's, and the bare levels the strained film's.", "bare_work_function_eV": 3.19}, "fit": "6 cells of Th(110) on 3 of LaCuOSe(100), with [1-1-1] along [001], in 106.1 Å² and 150 atoms; the film is strained by +0.6% and −1.4% in the plane and +1.3% along its normal", "values": {"electron_barrier_eV": 1.05, "hole_barrier_eV": 1.58, "work_of_separation_J_per_m2": 1.8, "shortest_distance_across_A": 2.2, "interface_dipole_eV": 0.46}, "standard_errors": {}, "definitions": {"electron_barrier_eV": "The substrate's conduction edge less the Fermi level.", "hole_barrier_eV": "The Fermi level less the substrate's valence edge.", "work_of_separation_J_per_m2": "The energy to part the interface into two relaxed slabs, with the film still strained.", "shortest_distance_across_A": "The shortest distance between an atom of the substrate and one of the film.", "interface_dipole_eV": "How far joining raises the film's levels against the substrate's, from where a common vacuum level puts them."}, "search": ["the learned potential PET-MAD, with D3's dispersion, relaxed 32 placings, and has a work of separation of 1.84 J/m² for this one", "LaCuOSe ends, before relaxing and in one cell of its face, in LaCuOSe, LaCuOSe at 2.0 Å"], "other_endings": [], "bonding": "shortest distance across 2.20 Å (Th–O, the film's atom first); contacts within 1.17 times their covalent radii and 0.7 Å of both atoms' shortest: Th–O 2.8 per nm² at 2.20–2.27 Å, Th–Cu 9.4 per nm² at 2.71–3.33 Å, Th–Se 1.9 per nm² at 2.99–3.02 Å, Th–La 1.9 per nm² at 3.30–4.27 Å", "structure": {"cell_A": [[0.0, 8.748, 0.0], [-12.128, 0.0, 0.0], [0.0, 0.0, 43.2]], "symbols": "La Cu O Se La Cu O Se La Cu O Se La Cu O Se La Cu O Se La Cu O Se La Cu O Se La Cu O Se La Cu O Se La Cu O Se La Cu O Se La Cu O Se La Cu O Se La Cu O Se La Cu O Se La Cu O Se La Cu O Se La Cu O Se La Cu O Se La Cu O Se La Cu O Se La Cu O Se La Cu O Se La Cu O Se La Cu O Se La Cu O Se La Cu O Se Th Th Th Th Th Th Th Th Th Th Th Th Th Th Th Th Th Th Th Th Th Th Th Th Th Th Th Th Th Th Th Th Th Th Th Th Th Th Th Th Th Th", "substrate_atoms": 108, "positions_from_the_learned_potential_A": [[-6.06, 2.94, 7.26], [-8.08, 8.45, 7.61], [-8.08, 3.96, 7.08], [-6.06, 7.38, 7.01], [-8.08, 5.52, 8.94], [-6.06, 8.58, 9.2], [-6.06, 4.32, 9.04], [-8.08, 1.45, 9.25], [-6.06, 3.16, 11.17], [-8.08, 8.65, 11.19], [-8.08, 4.39, 11.09], [-6.06, 7.19, 11.17], [-8.09, 5.61, 13.16], [-6.06, 0.0, 13.16], [-6.06, 4.37, 13.16], [-8.09, 1.47, 13.16], [-6.06, 3.14, 15.18], [-8.09, 0.0, 15.18], [-8.09, 4.37, 15.18], [-6.06, 7.28, 15.18], [-8.09, 5.61, 17.2], [-6.06, 0.0, 17.2], [-6.06, 4.37, 17.2], [-8.09, 1.47, 17.2], [-6.08, 3.12, 19.22], [-8.07, 8.71, 19.14], [-8.07, 4.4, 19.24], [-6.05, 7.25, 19.26], [-8.1, 5.68, 21.19], [-6.02, 8.68, 21.3], [-6.12, 4.33, 21.4], [-8.05, 1.32, 21.23], [-6.04, 2.97, 23.29], [-10.17, 0.29, 24.91], [-8.24, 3.43, 23.98], [-6.11, 7.16, 23.25], [-2.02, 2.94, 7.26], [-4.04, 8.45, 7.61], [-4.04, 3.96, 7.08], [-2.02, 7.38, 7.01], [-4.04, 5.52, 8.94], [-2.01, 8.58, 9.2], [-2.02, 4.32, 9.04], [-4.04, 1.45, 9.25], [-2.02, 3.16, 11.17], [-4.04, 8.65, 11.19], [-4.04, 4.39, 11.09], [-2.02, 7.19, 11.17], [-4.04, 5.61, 13.16], [-2.02, 0.0, 13.16], [-2.02, 4.37, 13.16], [-4.04, 1.47, 13.16], [-2.02, 3.14, 15.18], [-4.04, 0.0, 15.18], [-4.04, 4.37, 15.18], [-2.02, 7.28, 15.18], [-4.04, 5.61, 17.2], [-2.02, 0.0, 17.2], [-2.02, 4.37, 17.2], [-4.04, 1.47, 17.2], [-2.03, 3.12, 19.16], [-4.05, 0.04, 19.24], [-4.08, 4.37, 19.26], [-2.07, 7.24, 19.23], [-4.08, 5.62, 21.22], [-2.14, 8.68, 21.26], [-2.05, 4.37, 21.22], [-4.08, 1.42, 21.35], [-1.96, 3.02, 23.02], [-4.19, 0.62, 24.91], [-3.97, 4.24, 23.72], [-2.07, 7.13, 23.19], [-10.11, 2.94, 7.26], [-12.12, 8.45, 7.61], [-12.13, 3.96, 7.08], [-10.1, 7.38, 7.01], [-12.13, 5.52, 8.94], [-10.1, 8.58, 9.2], [-10.11, 4.32, 9.04], [-12.12, 1.45, 9.25], [-10.11, 3.16, 11.17], [-12.12, 8.65, 11.19], [-12.13, 4.39, 11.09], [-10.1, 7.19, 11.17], [0.0, 5.61, 13.16], [-10.11, 0.0, 13.16], [-10.11, 4.37, 13.16], [0.0, 1.47, 13.16], [-10.11, 3.14, 15.18], [0.0, 0.0, 15.18], [0.0, 4.37, 15.18], [-10.11, 7.28, 15.18], [0.0, 5.61, 17.2], [-10.11, 0.0, 17.2], [-10.11, 4.37, 17.2], [0.0, 1.47, 17.2], [-10.09, 3.13, 19.15], [-0.01, 8.66, 19.09], [-12.12, 4.37, 19.23], [-10.09, 7.23, 19.21], [-12.11, 5.66, 21.19], [-10.12, 8.66, 21.21], [-10.03, 4.36, 21.25], [-0.09, 1.3, 21.16], [-10.19, 2.7, 22.86], [-11.82, 2.11, 25.35], [-12.06, 4.34, 23.22], [-10.15, 7.29, 23.28], [-2.77, 2.63, 36.19], [-11.86, 2.63, 34.58], [-0.74, 8.45, 32.84], [-11.85, 2.61, 31.15], [-0.98, 0.03, 29.28], [-11.99, 3.01, 27.91], [-1.18, 8.52, 25.62], [-8.83, 2.63, 36.19], [-5.8, 2.63, 34.58], [-6.8, 8.45, 32.84], [-5.79, 2.61, 31.15], [-7.03, 8.68, 29.35], [-5.93, 2.9, 27.58], [-7.08, 8.66, 25.68], [-4.79, 5.55, 36.19], [-1.76, 5.54, 34.58], [-2.76, 2.62, 32.84], [-1.75, 5.53, 31.15], [-2.94, 2.82, 29.54], [-1.86, 5.86, 27.83], [-2.87, 2.87, 26.21], [-10.85, 5.55, 36.19], [-7.82, 5.54, 34.58], [-8.83, 2.62, 32.84], [-7.81, 5.53, 31.15], [-8.86, 2.84, 29.47], [-7.93, 5.89, 27.52], [-8.88, 2.98, 26.04], [-6.81, 8.46, 36.19], [-3.78, 8.46, 34.58], [-4.78, 5.53, 32.84], [-3.77, 8.44, 31.15], [-4.95, 5.77, 29.17], [-4.09, 8.72, 27.7], [-4.11, 6.02, 25.15], [-0.75, 8.46, 36.19], [-9.84, 8.46, 34.58], [-10.85, 5.53, 32.84], [-9.83, 8.44, 31.15], [-10.86, 5.75, 29.29], [-10.11, 8.72, 27.72], [-11.62, 5.37, 25.15]], "relaxed_positions_A": [[-6.06, 2.94, 7.26], [-8.08, 8.45, 7.61], [-8.08, 3.96, 7.08], [-6.06, 7.38, 7.01], [-8.08, 5.52, 8.94], [-6.06, 8.58, 9.2], [-6.06, 4.32, 9.04], [-8.08, 1.45, 9.25], [-6.06, 3.16, 11.17], [-8.08, 8.65, 11.19], [-8.08, 4.39, 11.09], [-6.06, 7.19, 11.17], [-8.09, 5.61, 13.16], [-6.06, 0.0, 13.16], [-6.06, 4.37, 13.16], [-8.09, 1.47, 13.16], [-6.06, 3.14, 15.18], [-8.09, 0.0, 15.18], [-8.09, 4.37, 15.18], [-6.06, 7.28, 15.18], [-8.09, 5.61, 17.2], [-6.06, 0.0, 17.2], [-6.06, 4.37, 17.2], [-8.09, 1.47, 17.2], [-6.07, 3.15, 19.25], [-8.08, 8.68, 19.16], [-8.07, 4.42, 19.25], [-6.05, 7.24, 19.21], [-8.08, 5.66, 21.28], [-5.99, 8.74, 21.21], [-6.13, 4.34, 21.41], [-8.06, 1.37, 21.14], [-6.02, 2.92, 23.3], [-10.22, 0.2, 25.03], [-8.21, 3.41, 23.92], [-6.03, 7.29, 23.18], [-2.02, 2.94, 7.26], [-4.04, 8.45, 7.61], [-4.04, 3.96, 7.08], [-2.02, 7.38, 7.01], [-4.04, 5.52, 8.94], [-2.01, 8.58, 9.2], [-2.02, 4.32, 9.04], [-4.04, 1.45, 9.25], [-2.02, 3.16, 11.17], [-4.04, 8.65, 11.19], [-4.04, 4.39, 11.09], [-2.02, 7.19, 11.17], [-4.04, 5.61, 13.16], [-2.02, 0.0, 13.16], [-2.02, 4.37, 13.16], [-4.04, 1.47, 13.16], [-2.02, 3.14, 15.18], [-4.04, 0.0, 15.18], [-4.04, 4.37, 15.18], [-2.02, 7.28, 15.18], [-4.04, 5.61, 17.2], [-2.02, 0.0, 17.2], [-2.02, 4.37, 17.2], [-4.04, 1.47, 17.2], [-2.03, 3.15, 19.21], [-4.04, 0.0, 19.26], [-4.07, 4.4, 19.27], [-2.05, 7.26, 19.21], [-4.07, 5.62, 21.3], [-2.14, 8.66, 21.31], [-2.02, 4.39, 21.27], [-4.04, 1.49, 21.26], [-1.95, 3.04, 23.09], [-4.3, 0.62, 25.12], [-4.05, 4.37, 23.57], [-2.02, 7.18, 23.25], [-10.11, 2.94, 7.26], [-12.12, 8.45, 7.61], [-12.13, 3.96, 7.08], [-10.1, 7.38, 7.01], [-12.13, 5.52, 8.94], [-10.1, 8.58, 9.2], [-10.11, 4.32, 9.04], [-12.12, 1.45, 9.25], [-10.11, 3.16, 11.17], [-12.12, 8.65, 11.19], [-12.13, 4.39, 11.09], [-10.1, 7.19, 11.17], [0.0, 5.61, 13.16], [-10.11, 0.0, 13.16], [-10.11, 4.37, 13.16], [0.0, 1.47, 13.16], [-10.11, 3.14, 15.18], [0.0, 0.0, 15.18], [0.0, 4.37, 15.18], [-10.11, 7.28, 15.18], [0.0, 5.61, 17.2], [-10.11, 0.0, 17.2], [-10.11, 4.37, 17.2], [0.0, 1.47, 17.2], [-10.09, 3.15, 19.19], [-0.0, 8.66, 19.12], [-12.12, 4.4, 19.24], [-10.1, 7.22, 19.17], [-12.1, 5.69, 21.25], [-10.13, 8.65, 21.15], [-10.04, 4.37, 21.28], [-0.1, 1.35, 21.12], [-10.19, 2.68, 22.88], [-11.76, 2.15, 25.35], [-12.04, 4.38, 23.31], [-10.05, 7.33, 23.2], [-2.91, 2.79, 36.33], [-12.01, 2.78, 34.72], [-0.88, 8.61, 32.98], [-12.0, 2.77, 31.29], [-0.88, -0.14, 29.55], [-11.98, 2.87, 27.95], [-1.22, 8.53, 25.8], [-8.98, 2.79, 36.33], [-5.94, 2.78, 34.72], [-6.95, 8.61, 32.98], [-5.93, 2.77, 31.29], [-6.97, 8.64, 29.48], [-5.82, 2.79, 27.56], [-7.1, 8.48, 25.74], [-4.93, 5.7, 36.33], [-1.9, 5.7, 34.72], [-2.91, 2.77, 32.98], [-1.89, 5.68, 31.29], [-2.92, 2.76, 29.66], [-1.89, 5.76, 27.77], [-2.78, 2.73, 26.27], [-11.0, 5.7, 36.33], [-7.96, 5.7, 34.72], [-8.97, 2.77, 32.98], [-7.95, 5.68, 31.29], [-8.89, 2.8, 29.55], [-7.8, 5.74, 27.65], [-8.81, 2.9, 26.03], [-6.95, 8.62, 36.33], [-3.92, 8.61, 34.72], [-4.93, 5.69, 32.98], [-3.91, 8.6, 31.29], [-4.95, 5.64, 29.46], [-4.0, 8.49, 27.81], [-4.21, 5.95, 25.19], [-0.89, 8.62, 36.33], [-9.99, 8.61, 34.72], [-10.99, 5.69, 32.98], [-9.97, 8.6, 31.29], [-10.93, 5.69, 29.4], [-10.08, 8.59, 27.82], [-11.57, 5.47, 25.17]], "largest_force_eV_per_A": 0.064}, "notes_on_the_results": {"warnings": ["The joined cell has rearranged, moving an atom of Cu in LaCuOSe by 3.0 Å, and another search could end elsewhere.", "The crystals have begun to react or mix, and the values include that. These atoms have lost at least half of their shortest bonds to their own crystal, and are bonded to the other: 3 Cu of LaCuOSe (from Se to Th) and 2 Se of LaCuOSe (from Cu to Th)."]}, "run_times": ["structure search with the learned potential PET-MAD and D3 (150 atoms): 248 s on 16 vCPUs (Intel Xeon).", "r²SCAN+rVV10 potentials and edges of a bulk crystal in our DFT code (8 atoms): 5 s on 16 vCPUs (AMD EPYC).", "HSE06 band edges of a bulk crystal in our DFT code (8 atoms): 14 s on 16 vCPUs (Intel Xeon).", "r²SCAN+rVV10 relaxation of a slab in our DFT code, 3 runs (42 to 150 atoms): 200 to 1,847 s each on 16 vCPUs (AMD EPYC, Intel Xeon).", "r²SCAN+rVV10 single point of a slab in our DFT code (150 atoms): 383 s on 60 vCPUs (AMD EPYC).", "r²SCAN+rVV10 single point of a slab in our DFT code, 2 runs (42 to 108 atoms): 78 to 443 s each on 16 vCPUs (AMD EPYC)."]}